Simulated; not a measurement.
{"series": "Diffusion of Ta in place of Co, with one Co vacancy, along grain boundaries of CoSi2 (fluorite)", "what_changes": "the boundary", "about": "These values are gathered from the members' own records, and the series may have further members that aren't given here. A pair of members is compared in the methods that have both. The methods disagree on it if two put it in opposite orders, each by more than any stated margin, and it's otherwise too close to tell if one is within that margin. Signs are counted likewise. A percentage is null where the mean size is within the margin. Agreement between methods doesn't show that they're right.", "quantities": [{"quantity": "migration barrier in the easiest direction, in eV", "methods_and_checks": ["r²SCAN forms and saddles in the DFT code, from a learned potential's search, with the other methods as single points on those structures, scaled to their own lattices. They're at 0 K, with one defect in a small periodic cell. Each migration barrier counts from the lowest state in its own cell, so a boundary that binds the mover can have a higher one than the crystal and still carry more. A migration barrier leaves out the cost of forming the defect. Antisites weren't sought beside a guest, while one of the host's own defects stands for any small group that was found with that atom less or more. Too few measurements could be compared to pass or fail our migration barriers in conducting compounds. The mean error of r²SCAN was 1.56 eV for 3 loosely measured activation energies of guests in films of TiN (205% of their size, with all of ours too high). Such measurements disagree widely, and a film may have open gaps between its grains. "], "members": [{"member": "Σ11 (113)[1-10] symmetric tilt boundary", "note": "For Ta in place of Co, with one Co vacancy, at the boundary: its route along [1-10] passes a form with an atom on another element's site, and such routes weren't sought systematically. At the boundary a lone Co vacancy's lowest route passes through antisites in r²SCAN. Those weren't sought systematically beside the guest, so the guest's barrier may be too high, and its values don't compare with that vacancy's.", "r²SCAN": 3.84, "PBEsol": 3.42, "RPBE": 3.29}, {"member": "Σ5 (310)[001] symmetric tilt boundary", "note": "At the boundary its lowest form is Si on Co, Si on Co and an empty site of Si, which in r²SCAN is 2.09 eV under the lowest listed one with no antisite. For Ta in place of Co, with one Co vacancy, at the boundary: its lowest form has an atom on another element's site, and might come apart. Such forms weren't sought systematically, so other cells may have one that was missed. In r²SCAN, at the relaxations' settings, it lies 1.10 eV under the lowest relaxed form with none, from which its barriers would be that much lower. The relaxed hops of its routes don't pass that form, so its barriers assume equilibrium between the forms, and leaving it may take more. For Ta in place of Co, with one Co vacancy, at the boundary: its route along [001] passes a form with an atom on another element's site, and such routes weren't sought systematically. At the boundary a lone Co vacancy's lowest form has antisites in r²SCAN. Those weren't sought systematically beside the guest, so the pair may be only metastable, and its values don't compare with that vacancy's.", "r²SCAN": 4.48, "PBEsol": 4.0, "RPBE": 3.8}], "agreement": {"margin": 0.05, "all methods": {"on_each_member's_sign": {"agree": 2, "disagree": 0}, "on_each_pair's_order": {"agree": 1, "disagree": 0}}, "PBEsol against r²SCAN": {"on_each_member's_sign": {"agree": 2, "disagree": 0}, "on_each_pair's_order": {"agree": 1, "disagree": 0}, "mean_difference": -0.45, "mean_absolute_difference_as_percent_of_the_mean_size": 10.8, "mean_absolute_difference_in_changes_between_members_as_percent_of_their_mean_size": 9.4}, "RPBE against r²SCAN": {"on_each_member's_sign": {"agree": 2, "disagree": 0}, "on_each_pair's_order": {"agree": 1, "disagree": 0}, "mean_difference": -0.615, "mean_absolute_difference_as_percent_of_the_mean_size": 14.8, "mean_absolute_difference_in_changes_between_members_as_percent_of_their_mean_size": 20.3}}}, {"quantity": "segregation energy of the lowest state, in eV (negative where it's bound)", "methods_and_checks": ["r²SCAN forms and saddles in the DFT code, from a learned potential's search, with the other methods as single points on those structures, scaled to their own lattices. They're at 0 K, with one defect in a small periodic cell. Each migration barrier counts from the lowest state in its own cell, so a boundary that binds the mover can have a higher one than the crystal and still carry more. A migration barrier leaves out the cost of forming the defect. Antisites weren't sought beside a guest, while one of the host's own defects stands for any small group that was found with that atom less or more. Too few measurements could be compared to pass or fail our migration barriers in conducting compounds. The mean error of r²SCAN was 1.56 eV for 3 loosely measured activation energies of guests in films of TiN (205% of their size, with all of ours too high). Such measurements disagree widely, and a film may have open gaps between its grains. The perfect crystal's energy, from which a segregation energy counts, is corrected to a cell of 324 sites, by r²SCAN's change there, in every method. "], "members": [{"member": "Σ11 (113)[1-10] symmetric tilt boundary", "note": "For Ta in place of Co, with one Co vacancy, at the boundary: its route along [1-10] passes a form with an atom on another element's site, and such routes weren't sought systematically. For Ta in place of Co, with one Co vacancy, in the perfect crystal: its route in any direction passes a form with an atom on another element's site, and such routes weren't sought systematically. At the boundary a lone Co vacancy's lowest route passes through antisites in r²SCAN. Those weren't sought systematically beside the guest, so the guest's barrier may be too high, and its values don't compare with that vacancy's.", "r²SCAN": -3.03, "PBEsol": -2.71, "RPBE": -2.61}, {"member": "Σ5 (310)[001] symmetric tilt boundary", "note": "At the boundary its lowest form is Si on Co, Si on Co and an empty site of Si, which in r²SCAN is 2.09 eV under the lowest listed one with no antisite. For Ta in place of Co, with one Co vacancy, at the boundary: its lowest form has an atom on another element's site, and might come apart. Such forms weren't sought systematically, so other cells may have one that was missed. In r²SCAN, at the relaxations' settings, it lies 1.10 eV under the lowest relaxed form with none, from which its barriers would be that much lower. The relaxed hops of its routes don't pass that form, so its barriers assume equilibrium between the forms, and leaving it may take more. For Ta in place of Co, with one Co vacancy, at the boundary: its route along [001] passes a form with an atom on another element's site, and such routes weren't sought systematically. For Ta in place of Co, with one Co vacancy, in the perfect crystal: its route in any direction passes a form with an atom on another element's site, and such routes weren't sought systematically. At the boundary a lone Co vacancy's lowest form has antisites in r²SCAN. Those weren't sought systematically beside the guest, so the pair may be only metastable, and its values don't compare with that vacancy's.", "r²SCAN": -4.24, "PBEsol": -3.76, "RPBE": -3.49}], "agreement": {"margin": 0.05, "all methods": {"on_each_member's_sign": {"agree": 2, "disagree": 0}, "on_each_pair's_order": {"agree": 1, "disagree": 0}}, "PBEsol against r²SCAN": {"on_each_member's_sign": {"agree": 2, "disagree": 0}, "on_each_pair's_order": {"agree": 1, "disagree": 0}, "mean_difference": 0.4, "mean_absolute_difference_as_percent_of_the_mean_size": 11.0, "mean_absolute_difference_in_changes_between_members_as_percent_of_their_mean_size": 13.2}, "RPBE against r²SCAN": {"on_each_member's_sign": {"agree": 2, "disagree": 0}, "on_each_pair's_order": {"agree": 1, "disagree": 0}, "mean_difference": 0.585, "mean_absolute_difference_as_percent_of_the_mean_size": 16.1, "mean_absolute_difference_in_changes_between_members_as_percent_of_their_mean_size": 27.3}}}, {"quantity": "migration barrier in the easiest direction less the perfect crystal's, in eV", "methods_and_checks": ["r²SCAN forms and saddles in the DFT code, from a learned potential's search, with the other methods as single points on those structures, scaled to their own lattices. They're at 0 K, with one defect in a small periodic cell. Each migration barrier counts from the lowest state in its own cell, so a boundary that binds the mover can have a higher one than the crystal and still carry more. A migration barrier leaves out the cost of forming the defect. Antisites weren't sought beside a guest, while one of the host's own defects stands for any small group that was found with that atom less or more. Too few measurements could be compared to pass or fail our migration barriers in conducting compounds. The mean error of r²SCAN was 1.56 eV for 3 loosely measured activation energies of guests in films of TiN (205% of their size, with all of ours too high). Such measurements disagree widely, and a film may have open gaps between its grains. "], "members": [{"member": "Σ11 (113)[1-10] symmetric tilt boundary", "note": "For Ta in place of Co, with one Co vacancy, at the boundary: its route along [1-10] passes a form with an atom on another element's site, and such routes weren't sought systematically. For Ta in place of Co, with one Co vacancy, in the perfect crystal: its route in any direction passes a form with an atom on another element's site, and such routes weren't sought systematically. At the boundary a lone Co vacancy's lowest route passes through antisites in r²SCAN. Those weren't sought systematically beside the guest, so the guest's barrier may be too high, and its values don't compare with that vacancy's.", "r²SCAN": 1.27, "PBEsol": 1.09, "RPBE": 1.2}, {"member": "Σ5 (310)[001] symmetric tilt boundary", "note": "At the boundary its lowest form is Si on Co, Si on Co and an empty site of Si, which in r²SCAN is 2.09 eV under the lowest listed one with no antisite. For Ta in place of Co, with one Co vacancy, at the boundary: its lowest form has an atom on another element's site, and might come apart. Such forms weren't sought systematically, so other cells may have one that was missed. In r²SCAN, at the relaxations' settings, it lies 1.10 eV under the lowest relaxed form with none, from which its barriers would be that much lower. The relaxed hops of its routes don't pass that form, so its barriers assume equilibrium between the forms, and leaving it may take more. For Ta in place of Co, with one Co vacancy, at the boundary: its route along [001] passes a form with an atom on another element's site, and such routes weren't sought systematically. For Ta in place of Co, with one Co vacancy, in the perfect crystal: its route in any direction passes a form with an atom on another element's site, and such routes weren't sought systematically. At the boundary a lone Co vacancy's lowest form has antisites in r²SCAN. Those weren't sought systematically beside the guest, so the pair may be only metastable, and its values don't compare with that vacancy's.", "r²SCAN": 1.91, "PBEsol": 1.67, "RPBE": 1.71}], "agreement": {"margin": 0.05, "all methods": {"on_each_member's_sign": {"agree": 2, "disagree": 0}, "on_each_pair's_order": {"agree": 1, "disagree": 0}}, "PBEsol against r²SCAN": {"on_each_member's_sign": {"agree": 2, "disagree": 0}, "on_each_pair's_order": {"agree": 1, "disagree": 0}, "mean_difference": -0.21, "mean_absolute_difference_as_percent_of_the_mean_size": 13.2, "mean_absolute_difference_in_changes_between_members_as_percent_of_their_mean_size": 9.4}, "RPBE against r²SCAN": {"on_each_member's_sign": {"agree": 2, "disagree": 0}, "on_each_pair's_order": {"agree": 1, "disagree": 0}, "mean_difference": -0.135, "mean_absolute_difference_as_percent_of_the_mean_size": 8.5, "mean_absolute_difference_in_changes_between_members_as_percent_of_their_mean_size": 20.3}}}, {"quantity": "activation energy of that mover's dilute flux in the easiest direction less the perfect crystal's, in eV (with the segregation energy counted)", "methods_and_checks": ["r²SCAN forms and saddles in the DFT code, from a learned potential's search, with the other methods as single points on those structures, scaled to their own lattices. They're at 0 K, with one defect in a small periodic cell. Each migration barrier counts from the lowest state in its own cell, so a boundary that binds the mover can have a higher one than the crystal and still carry more. A migration barrier leaves out the cost of forming the defect. Antisites weren't sought beside a guest, while one of the host's own defects stands for any small group that was found with that atom less or more. Too few measurements could be compared to pass or fail our migration barriers in conducting compounds. The mean error of r²SCAN was 1.56 eV for 3 loosely measured activation energies of guests in films of TiN (205% of their size, with all of ours too high). Such measurements disagree widely, and a film may have open gaps between its grains. The perfect crystal's energy, from which a segregation energy counts, is corrected to a cell of 324 sites, by r²SCAN's change there, in every method. "], "members": [{"member": "Σ11 (113)[1-10] symmetric tilt boundary", "note": "For Ta in place of Co, with one Co vacancy, at the boundary: its route along [1-10] passes a form with an atom on another element's site, and such routes weren't sought systematically. For Ta in place of Co, with one Co vacancy, in the perfect crystal: its route in any direction passes a form with an atom on another element's site, and such routes weren't sought systematically. At the boundary a lone Co vacancy's lowest route passes through antisites in r²SCAN. Those weren't sought systematically beside the guest, so the guest's barrier may be too high, and its values don't compare with that vacancy's.", "r²SCAN": -1.76, "PBEsol": -1.62, "RPBE": -1.41}, {"member": "Σ5 (310)[001] symmetric tilt boundary", "note": "At the boundary its lowest form is Si on Co, Si on Co and an empty site of Si, which in r²SCAN is 2.09 eV under the lowest listed one with no antisite. For Ta in place of Co, with one Co vacancy, at the boundary: its lowest form has an atom on another element's site, and might come apart. Such forms weren't sought systematically, so other cells may have one that was missed. In r²SCAN, at the relaxations' settings, it lies 1.10 eV under the lowest relaxed form with none, from which its barriers would be that much lower. The relaxed hops of its routes don't pass that form, so its barriers assume equilibrium between the forms, and leaving it may take more. For Ta in place of Co, with one Co vacancy, at the boundary: its route along [001] passes a form with an atom on another element's site, and such routes weren't sought systematically. For Ta in place of Co, with one Co vacancy, in the perfect crystal: its route in any direction passes a form with an atom on another element's site, and such routes weren't sought systematically. At the boundary a lone Co vacancy's lowest form has antisites in r²SCAN. Those weren't sought systematically beside the guest, so the pair may be only metastable, and its values don't compare with that vacancy's.", "r²SCAN": -2.33, "PBEsol": -2.09, "RPBE": -1.78}], "agreement": {"margin": 0.05, "all methods": {"on_each_member's_sign": {"agree": 2, "disagree": 0}, "on_each_pair's_order": {"agree": 1, "disagree": 0}}, "PBEsol against r²SCAN": {"on_each_member's_sign": {"agree": 2, "disagree": 0}, "on_each_pair's_order": {"agree": 1, "disagree": 0}, "mean_difference": 0.19, "mean_absolute_difference_as_percent_of_the_mean_size": 9.3, "mean_absolute_difference_in_changes_between_members_as_percent_of_their_mean_size": 17.5}, "RPBE against r²SCAN": {"on_each_member's_sign": {"agree": 2, "disagree": 0}, "on_each_pair's_order": {"agree": 1, "disagree": 0}, "mean_difference": 0.45, "mean_absolute_difference_as_percent_of_the_mean_size": 22.0, "mean_absolute_difference_in_changes_between_members_as_percent_of_their_mean_size": 35.1}}}]}